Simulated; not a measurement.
{"property": "how strain changes a point defect's energies", "host": "hexagonal La2O3", "formula": "La2O3", "defect": "Ge on a site of La paired with Zr on a site of La", "symbol": "Ge_La–Zr_La", "method": "Plane-wave PAW DFT, in a supercell of 120 sites with one k-point away from Γ, Gaussian smearing of 0.01 eV and no symmetry, at 0 K and without vibrations, dispersion or spin–orbit coupling. Each charge starts from its own lowest site, structure and spin, which a search of many sites, rebonded shapes and random moves had found in r²SCAN and HSE06, without strain and with an older build. HSE06 relaxed the atoms to 0.005 eV/Å without strain, and to 0.01 at each strain of the series. DD-r²SCAN and r²SCAN each moved the atoms again, without strain. Each method has its own lattice and elastic constants, and its cutoff's middle is 510 eV in HSE06, 570 eV in DD-r²SCAN and 570 eV in r²SCAN. DD-r²SCAN is a dielectric-dependent global hybrid on r²SCAN, whose 22.5% of exact exchange is the inverse of r²SCAN's optical permittivity. Each relaxed cell was searched for lower electronic states. A strained one starts from the unstrained structure and magnetic order, so another form may come lower under strain. Dipoles come from the stress less the perfect supercell's, averaged over the defect's own symmetry. Charged formation energies have Kumagai and Oba's correction, with r²SCAN's static permittivity and its slope in the strain. Their dipoles take the band edge's own slope, in place of the program's estimated offset.", "known_error": "Against measurements, and as a share of their mean size, HSE06 missed the volumes of 12 dopants in Si, Ge, GaAs and diamond by 20% on average, the pressure shifts of 16 levels in Si, Ge, GaAs and InP by 19%, and the traceless dipoles of 6 defects in Si and diamond by 26%, with every clear sign right. Most of those levels' shifts are largely the band's own. No other host was checked, and so no oxide or nitride.", "definitions": "Strain and stress are positive in tension. The conventional cell's a lies along x and its b in the plane of x and y, and tensors are listed as xx, yy, zz, yz, xz and xy. The elastic dipole is minus the formation energy's slope in the strain, with the atoms' chemical potentials fixed. The relaxation volume is that energy's slope in the pressure, where 1 Å³ is 6.24 meV/GPa. It's the crystal's change of volume at a fixed number of sites. An atom's listed neighbours are only its nearest, and may leave out bonds that are over about a tenth longer. A charged defect's values depend on where its electrons go, and have the Fermi level tied to the valence band's top unless they name the conduction band. Where a strain splits either edge, dipoles and slopes take its mean, while the series takes the highest valence state and the lowest conduction one. In this host two valleys of the valence band's top are nearly level, so its slope is a blend of theirs. Under biaxial strain the crystal is a film on the named plane with a free face, and under uniaxial stress a bar along the named direction with free sides, both by linear elasticity. Slopes are for the printed orientation under each equivalent plane or direction. The series takes at each sign the one that lowers the energy most, as if the defect could turn. The values hold only for the printed form and its copies under the host's symmetry. Any form on an unlike site or along an unlike bond wasn't strained, though it can lie close in energy and have slopes of the other sign.", "notes": ["By the search it can also take the charge -2, 0 and +3, at which it wasn't strained."], "host_crystal": {"space_group": "P-3m1", "a_b_c_Å": {"HSE06": [3.919, 3.919, 6.139], "DD-r²SCAN": [3.923, 3.923, 6.111], "r²SCAN": [3.935, 3.935, 6.127]}, "volume_per_atom_Å3": {"HSE06": 16.33, "DD-r²SCAN": 16.29, "r²SCAN": 16.43}, "bulk_modulus_GPa": {"HSE06": 117, "DD-r²SCAN": 121, "r²SCAN": 116}, "elastic_constants_in_HSE06_GPa": {"C11": 215, "C12": 127, "C13": 83, "C14": 35, "C24": -35, "C33": 138, "C44": 63, "C56": 35, "C66": 44}, "band_gap_eV": {"HSE06": 5.28, "DD-r²SCAN": 6.05, "r²SCAN": 4.23}, "gap_under_pressure_meV_per_GPa": {"HSE06": 5.2, "DD-r²SCAN": 3.0, "r²SCAN": 1.8}, "dipole_to_add_per_unit_charge_for_the_conduction_band_in_HSE06_eV": [3.6, 3.6, -1.3, 0.0, 0.0, 0.0]}, "states": [{"charge": 2, "net_spin_μB": 0, "structure_in_HSE06": {"point_group_within_0.1_Å": "m", "in_words": "One Ge has 4 O at 1.74 to 1.80 Å, and lies 0.65 Å from a site of La, which in the perfect crystal has 7 neighbours at a mean 2.53 Å. One Zr has 6 O at 2.08 to 2.20 Å, and lies 0.32 Å from a site of La, which in the perfect crystal has 7 neighbours at a mean 2.53 Å. The host's other largest moves are O by 0.96 Å, O by 0.54 Å, O by 0.54 Å and O by 0.49 Å.", "nearest_atoms_Å": ["Ge 0.00 -1.13 -1.39", "Zr 0.00 1.13 1.38", "O 0.00 0.45 -2.12", "O -1.50 -2.08 -1.48", "O 1.50 -2.08 -1.48", "O 0.00 -0.83 0.38", "O 0.00 2.89 2.49", "O 1.60 1.97 0.29", "O -1.60 1.97 0.29", "O 1.57 0.14 2.52", "O -1.57 0.14 2.52", "O -2.43 0.04 -3.65"]}, "Bader_charges_and_volumes_in_HSE06": "Ge +2.46 e and 8.4 Å³; Zr +2.68 e and 10.4 Å³; the perfect host's La +2.13 e and 18.6 Å³; the perfect host's O -1.42 e and 14.8 Å³", "elastic_dipole_eV": {"HSE06": [-13.8, -16.9, 4.5, 3.1, 0.0, 0.0], "DD-r²SCAN": [-16.9, -20.3, 3.3, 3.2, 0.0, 0.0], "r²SCAN": [-16.6, -19.8, 4.4, 3.1, 0.0, 0.0]}, "relaxation_volume_Å3": {"HSE06": -4.3, "DD-r²SCAN": -6.2, "r²SCAN": -5.4}, "relaxation_volume_with_the_Fermi_level_at_the_conduction_band_Å3": {"HSE06": -2.6, "DD-r²SCAN": -5.3, "r²SCAN": -4.8}, "slopes_of_the_formation_energy": {"meV_per_%_of_biaxial_strain": {"(0 0 1)": {"HSE06": 361, "DD-r²SCAN": 414, "r²SCAN": 421}}, "meV_per_%_of_strain_under_uniaxial_stress": {"[1 0 0]": {"HSE06": 65, "DD-r²SCAN": 78, "r²SCAN": 79}, "[1 1 0], [0 1 0]": {"HSE06": 60, "DD-r²SCAN": 80, "r²SCAN": 81}}}}], "agreement_of_the_methods": "Each of the defect's volumes and slopes has 3 methods. Of the 5 that aren't close to zero, they agree on every sign, and their range is a median 27% of the largest size.", "series_in_HSE06": {"hydrostatic_pressure": {"volume_change_%": [-1.5, 0.0, 1.5], "pressure_GPa": [1.81, 0.0, -1.7], "band_gap_eV": [5.284, 5.28, 5.272], "charge_+2": {"change_in_formation_energy_meV": [-53, 0, 24], "the_same_at_the_conduction_band_meV": [-44, 0, 9], "mean_distance_from_Ge_to_its_4_nearest_O_Å": [1.77, 1.772, 1.773], "mean_distance_from_Zr_to_its_6_nearest_O_Å": [2.14, 2.143, 2.146]}}, "biaxial_strain_on_(0 0 1)": {"strain_%": [-2.0, -1.0, 0.0, 1.0, 2.0], "stress_GPa": [-5.24, -2.52, 0.0, 2.3, 4.39], "volume_change_per_unit_strain": 0.79, "band_gap_eV": [5.377, 5.353, 5.28, 5.163, 5.05], "rise_of_the_valence_top_beyond_its_mean_slope_meV": [62, 15, 0, 29, 56], "charge_+2": {"change_in_formation_energy_meV": [-718, -360, 0, 380, 679], "the_same_at_the_conduction_band_meV": [-523, -213, 0, 147, 220], "mean_distance_from_Ge_to_its_4_nearest_O_Å": [1.763, 1.768, 1.772, 1.775, 1.778], "mean_distance_from_Zr_to_its_6_nearest_O_Å": [2.137, 2.14, 2.143, 2.145, 2.146]}}, "uniaxial_stress_along_[1 0 0]_unless_another_is_named": {"strain_%": [-1.0, 0.0, 1.0], "stress_GPa": [-0.83, 0.0, 0.81], "volume_change_per_unit_strain": 0.13, "band_gap_eV": [5.257, 5.28, 5.249], "rise_of_the_valence_top_beyond_its_mean_slope_meV": [35, 0, 14], "charge_+2": {"direction": ["[1 0 0]", null, "[1 1 0]"], "change_in_formation_energy_meV": [3, 0, 78], "the_same_at_the_conduction_band_meV": [-42, 0, 17], "mean_distance_from_Ge_to_its_4_nearest_O_Å": [1.771, 1.772, 1.772], "mean_distance_from_Zr_to_its_6_nearest_O_Å": [2.142, 2.143, 2.143]}}}, "run_times": ["HSE06 relaxation and search for lower states of the perfect supercell, in the DFT code (120 atoms): 48 s on one H200.", "HSE06 relaxation and search for lower states, in the DFT code (120 atoms): 38 s on one H100.", "HSE06 relaxations and searches for lower states under strain of the perfect supercell, in the DFT code, 4 runs (120 atoms): 49 to 87 s each on one H200.", "HSE06 relaxations and searches for lower states under strain, in the DFT code (120 atoms): 241 s on one H100.", "DD-r²SCAN relaxation and search for lower states of the perfect supercell, in the DFT code (120 atoms): 39 s on one H200.", "DD-r²SCAN relaxation and search for lower states, in the DFT code (120 atoms): 44 s on one H100.", "r²SCAN relaxation and search for lower states of the perfect supercell, in the DFT code (120 atoms): 177 s on 8 vCPUs (AMD EPYC).", "r²SCAN relaxation and search for lower states, in the DFT code (120 atoms): 423 s on 8 vCPUs (AMD EPYC 9755)."]}